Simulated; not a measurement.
{"property": "segregation of a dopant, solute or vacancy to a planar fault", "host": "GaP", "host_structure": "zinc-blende", "fault": "antiphase boundary on (1 1 0)", "guest": "B on a site of Ga, neutral", "series": ["Guests on sites of Ga at the antiphase boundary on (1 1 0) in zinc-blende GaP"], "definition": "A segregation energy is that of the cell with the guest at a site, less that with it at the reference, 8.7 Å from the fault's middle. A negative one means that the fault binds the guest. The two elements change places across the boundary, so that as built like atoms bond, as many of each. As the clean fault relaxed, its two sides moved 0.4 Å sideways from the ideal structure's. The record is for this charge alone, which needn't be the stable one.", "method": "r²SCAN in VASP 6.6.1, with plane waves and PAW, in a fixed periodic cell of 216 sites, in which the faults lie 17 Å apart and the guest 10.9 Å from its images. The learned potential PET-MAD, which knows no charge, relaxed 20 starts, with the guest or its neighbours pushed off each site. r²SCAN relaxed every atom, from each ideal site, shaken and without symmetry. It took the PAW files P, Ga and B, and our own optimiser moved the atoms. Any Bader charges are critic2's, on VASP's grid, and any moments are within the PAW spheres. The plane waves had a cutoff of 400 eV, with Gaussian smearing of 0.01 eV, and energies are taken to zero width. The k-mesh was 2×2×1, shifted off Γ. Each final structure was run with and without spin, unless it had closed shells and a gap of over 0.4 eV, and the lower state kept. HSE06 and PBEsol repeated the main sites as single points on r²SCAN's structures, at 400 and 400 eV. The structures were scaled by 1.001 for PBEsol, which brings the pure host to that functional's own volume. HSE06 began from r²SCAN's spin, at the one k-point (¼, ¼, ¼) and with a coarser grid for the orbitals, and its energies add r²SCAN's change from those to its own mesh and grid. There is no spin–orbit coupling, and no vibration or temperature. Neighbours are listed out to 2.89 Å, or to 1.22 times the nearest one's distance if that is more. The clean fault's and the perfect crystal's values are from smaller cells, with their own meshes and cutoffs.", "known_errors": "No segregation energy has been checked against a measurement. Wider or longer cells moved ten guests' energies by 0.003 eV (3%) on average, and at most by 0.019. A search with about three times the starts, and harder shakes, changed one of 32 cases drawn at random by over 0.01 eV: an interstitial H, by 0.08. None of those guests had a lone pair. Any checks and tests that are quoted were made in another program, our DFT code, on like cells. On 33 cases in semiconductors, the two programs' segregation energies differed on average by 0.005 eV (2%) in r²SCAN and 0.004 (2%) in HSE06, and at most by 0.04 of 1.5 eV.", "doubts": ["Some of these results are doubtful; see the notes after them."], "segregation_energy_on_the_site_nearest_the_fault's_middle_eV": {"r2SCAN": -0.201, "HSE06": -0.195, "PBEsol": -0.131}, "agreement": "The methods agree on the sign. They span 0.07, or 40% of their mean size.", "sites": [{"height_ang": -0.92, "segregation_energy_eV": {"r2SCAN": -0.201, "HSE06": -0.195, "PBEsol": -0.131}, "r2SCAN": {"without_the_guest": {"neighbours_ang": "1 P at 2.362, 2 P at 2.398, 1 Ga at 2.407"}, "neighbours_ang": "1 P at 2.040, 2 P at 2.067, 1 Ga at 2.192", "move_off_the_site_ang": 0.1, "gap_on_a_mesh_that_misses_the_band_edges_eV": 1.67}}, {"height_ang": -2.88, "segregation_energy_eV": {"r2SCAN": 0.16, "HSE06": 0.169, "PBEsol": 0.166}, "r2SCAN": {"without_the_guest": {"neighbours_ang": "2 P at 2.364, 1 P at 2.380, 1 P at 2.406"}, "neighbours_ang": "2 P at 2.070, 1 P at 2.079, 1 P at 2.102", "move_off_the_site_ang": 0.01, "bader_charge_e": 0.5, "gap_on_a_mesh_that_misses_the_band_edges_eV": 1.7}}, {"height_ang": -4.86, "segregation_energy_eV": {"r2SCAN": -0.065}, "r2SCAN": {"without_the_guest": {"neighbours_ang": "1 P at 2.353, 1 P at 2.359, 2 P at 2.367"}, "neighbours_ang": "1 P at 2.045, 1 P at 2.057, 2 P at 2.080", "move_off_the_site_ang": 0.01, "bader_charge_e": 0.5, "gap_on_a_mesh_that_misses_the_band_edges_eV": 1.71}}, {"height_ang": -6.76, "segregation_energy_eV": {"r2SCAN": 0.097}, "r2SCAN": {"without_the_guest": {"neighbours_ang": "2 P at 2.367, 2 P at 2.375"}, "neighbours_ang": "2 P at 2.072, 2 P at 2.077", "move_off_the_site_ang": 0.01, "bader_charge_e": 0.5, "gap_on_a_mesh_that_misses_the_band_edges_eV": 1.71}}, {"height_ang": 8.7, "role": "the reference", "stands_at_eV": 0.0, "r2SCAN": {"without_the_guest": {"neighbours_ang": "2 P at 2.361, 2 P at 2.368"}, "neighbours_ang": "2 P at 2.058, 2 P at 2.081", "move_off_the_site_ang": 0.01, "bader_charge_e": 0.5, "gap_on_a_mesh_that_misses_the_band_edges_eV": 1.72}}], "relaxation_volume_at_the_reference_from_the_cell's_pressure_r2SCAN_ang3": -20.7, "clean_fault_r2SCAN": {"energy_mJ_per_m2": 569, "expansion_along_the_normal_ang": 0.016, "volume_for_each_site_ang3": 20.44}, "perfect_crystal_r2SCAN": {"space_group": "F-43m (216)", "unstrained_cell_to_which_the_indices_refer": {"a_ang": 5.466, "b_ang": 5.466, "c_ang": 5.466, "alpha": 90.0, "beta": 90.0, "gamma": 90.0}, "bulk_modulus_at_fixed_shape_and_sites_GPa": 91, "unstrained_gap_on_its_own_denser_mesh_eV": 1.9}, "structures_r2SCAN": {"about": "The atoms are those nearest the guest, in Å from it, with z along the fault's normal.", "cell_ang": [[0.0, 10.933, 0.0], [-11.596, 0.0, 0.0], [0.0, 0.0, 34.819]], "at_a_height_of_-0.92_ang": ["B 0.000 0.000 0.000", "P 0.001 -1.148 -1.686", "P 1.711 1.160 0.017", "P -1.710 1.161 0.017", "Ga 0.001 -1.411 1.677", "P -1.883 2.353 1.898", "P 1.885 2.352 1.897", "Ga -1.901 -2.617 -1.835", "Ga 1.903 -2.617 -1.835", "Ga 0.001 0.041 -3.767", "Ga -1.885 2.720 -1.858", "Ga 1.887 2.720 -1.857", "Ga -3.815 -0.104 0.059", "Ga 3.817 -0.104 0.059", "P 0.001 -0.389 3.840", "P -1.879 -2.970 1.905", "P 1.881 -2.970 1.904", "Ga 0.001 3.831 1.898"], "at_the_reference": ["B 0.000 0.000 0.000", "P 0.000 1.188 1.680", "P -0.001 1.189 -1.680", "P 1.701 -1.198 0.000", "P -1.702 -1.197 0.000", "Ga -0.002 -0.014 -3.749", "Ga 0.001 -0.016 3.749", "Ga 1.894 2.660 -1.882", "Ga 1.895 2.659 1.882", "Ga -1.895 2.659 1.882", "Ga -1.896 2.661 -1.882", "Ga 1.882 -2.674 -1.898", "Ga -1.884 -2.673 -1.897", "Ga -1.883 -2.674 1.897", "Ga 1.884 -2.675 1.897", "Ga 3.808 0.001 -0.001", "Ga -3.809 0.001 0.000"]}, "notes_on_the_results": {"doubts": ["The two farthest sites differ by 0.097 eV, or 48% of the largest energy near the fault, so the reference is that uncertain."]}, "run_times": ["r²SCAN relaxation of the perfect crystal, in VASP (2 atoms): 101 s on 16 vCPUs (AMD EPYC).", "a search of a boundary's structures on the learned potential PET-MAD (36 atoms): 53 s on 16 vCPUs (AMD EPYC).", "r²SCAN relaxation of a fault, with single points of it and of the perfect crystal, in VASP (36 atoms): 2,203 s on 32 vCPUs (AMD EPYC).", "a search of a guest's sites and forms on the learned potential PET-MAD (216 atoms): 85 s on 16 vCPUs (AMD EPYC).", "r²SCAN runs of the wide cell without a guest, in VASP, 2 runs (216 atoms): 408 to 2,933 s each on 32 vCPUs (AMD EPYC, Intel Xeon).", "r²SCAN relaxation and single point of a guest at one site, in VASP, 5 runs (216 atoms): 2,230 to 3,620 s each on 32 vCPUs (AMD EPYC).", "HSE06 single points on r²SCAN's structures, in VASP, 3 runs (216 atoms): 2,954 to 4,859 s each on 32 vCPUs (AMD EPYC).", "PBEsol search for the perfect crystal's volume, in VASP (2 atoms): 11 s on 16 vCPUs (AMD EPYC).", "PBEsol single points on r²SCAN's structures, in VASP, 3 runs (216 atoms): 271 to 326 s each on 32 vCPUs (AMD EPYC)."]}